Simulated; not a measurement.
{"material": "R-3 Ba₂BiSbO₆(0001) on Fm-3m Na₂S(111)", "family": "junctions of semiconductors and insulators", "design": {"substrate": "Na2S", "film": "Ba2BiSbO6", "fit": 1}, "method": "One abrupt interface between two stoichiometric slabs in vacuum, at 0 K, with the film strained to the substrate. Indices are on the axes of each space group's standard setting. Each crystal was relaxed beforehand in r²SCAN+rVV10 in VASP. The learned potential PET-MAD ranked its faces and endings, and with D3 chose the arrangement, and but for magnetic metals and some other magnets set the film's thinning and inner displacements and each slab's far face, which DFT holds as they are. r²SCAN+rVV10 in our DFT code (PAW, 480 eV, dipole correction) relaxed up to 6 Å on each side of the interface, and the same atoms of each slab alone, for up to three pairs of endings. The values are those of the pair with the highest work of separation less the cost of its two cuts, which is the potential's less what the bare slabs gain in DFT. Band edges are those of the unstrained bulk crystals in HSE06, plus any spin–orbit shift, lined up by the atoms' potentials in each slab's middle, and followed to the interface along any field there. The spin–orbit shifts of Ba₂BiSbO₆ are HSE06's own, on that build. They're how far the whole zone's edges move, against the mean potential, when the coupling is turned on.", "check_against_measurements": {"summary": "The valence offsets were compared with published measurements on 103 pairs, whatever face was measured, and the conduction offsets on 40, many of them derived from measured gaps. They were 0.91 and 0.93 eV off (root mean square). Half of the valence offsets were within 0.38 eV, but 19 missed by over 1 eV, and the worst by 3.9 eV. Sorted afterwards, those with a face that is said to be made neutral by a partly filled plane, or with a warning of a field, did no better than predicting no change, and those with a gap of over 6 eV were about 1.2 eV off. The work and the dipole are unchecked. About a fifth of the library was added after this comparison: most of its magnets, ordered alloys and semimetals, every crystal of over 24 atoms, and those with Pr, Nd or a noble gas.", "properties": {"valence offset": {"bar": "missed, with a mean error in a change of 0.92 eV, against a bar of 0.35 and 1.76 for predicting no change", "least_change_taken_as_resolved": "0.95 eV"}, "conduction offset": {"bar": "missed, with a mean error in a change of 0.70 eV, against a bar of 0.35 and 1.42 for predicting no change", "least_change_taken_as_resolved": "0.95 eV"}}}, "known_limit": "Our DFT code often warns that a k-mesh, which is shifted off Γ, lacks the crystal's symmetry. For 107 bulk crystals with that warning, the HSE06 gaps were within 0.1 eV of VASP's. Its effect on the slabs is untested.", "warnings": ["Nothing tests how far the two crystals would react in time, or whether this interface could be grown. Other faces, endings or oxygen contents can give very different values."], "caution": "Some of these results are doubtful; see the notes after them.", "substrate": {"formula": "Na2S", "space_group": "Fm-3m", "lattice_lengths_A": [6.476, 6.476, 6.476], "face": "(111)", "cells_in_the_ending": 1, "outer_planes_before_relaxing": "Na, S at 0.9 Å, Na at 1.9 Å", "on_the_relaxed_bare_face": "each element's outermost atom lies at a depth of 0.0 Å for Na and 0.8 Å for S", "hse06_gap_eV": 3.59, "r2scan_rvv10_gap_without_spin_orbit_coupling_eV": 3.07, "spin_orbit_coupling_included": false, "bare_ionisation_energy_eV": 4.67, "bare_electron_affinity_eV": 1.08}, "film": {"formula": "Ba2BiSbO6", "space_group": "R-3", "lattice_lengths_A": [6.066, 6.066, 14.669], "face": "(0001)", "cells_in_the_ending": 2, "outer_planes_before_relaxing": "Bi, Ba₂O₆ at 1.3 Å, Sb₂ at 2.4 Å", "on_the_relaxed_bare_face": "each element's outermost atom lies at a depth of 0.0 Å for Bi, 1.0 Å for O, 1.1 Å for Ba and 2.2 Å for Sb", "note": "The lattice lengths are the unstrained crystal's, and the bare levels the strained film's.", "hse06_gap_eV": 2.59, "r2scan_rvv10_gap_without_spin_orbit_coupling_eV": 2.34, "spin_orbit_coupling_included": true, "bare_ionisation_energy_eV": 3.96, "bare_electron_affinity_eV": 1.37}, "fit": "4 cells of Ba₂BiSbO₆(0001) on 7 of Na₂S(111), with [2-1-10] along [2-31], in 127.1 Å² and 265 atoms; the film is strained by −0.1% and −0.1% in the plane and +0.1% along its normal", "values": {"valence_offset_eV": 0.55, "conduction_offset_eV": -0.45, "work_of_separation_J_per_m2": 0.85, "shortest_distance_across_A": 2.23, "interface_dipole_eV": -0.16, "alignment": "straddling (type I), with the lower conduction edge in Ba₂BiSbO₆ and the higher valence edge in Ba₂BiSbO₆"}, "standard_errors": {}, "definitions": {"valence_offset_eV": "The film's valence edge less the substrate's.", "conduction_offset_eV": "The film's conduction edge less the substrate's.", "work_of_separation_J_per_m2": "The energy to part the interface into two relaxed slabs, with the film still strained.", "shortest_distance_across_A": "The shortest distance between an atom of the substrate and one of the film.", "interface_dipole_eV": "How far joining raises the film's levels against the substrate's, from where a common vacuum level puts them."}, "search": ["the learned potential PET-MAD, with D3's dispersion, relaxed 32 placings, and has a work of separation of 0.93 J/m² for this one", "Na₂S ends, before relaxing and in one cell of its face, in Na, S at 0.9 Å, Na at 1.9 Å", "Ba₂BiSbO₆(0001) is made neutral by a partly filled outer plane, and ends, before relaxing and in 2 cells of its face, in Bi, Ba₂O₆ at 1.3 Å, Sb₂ at 2.4 Å"], "other_endings": [], "bonding": "shortest distance across 2.23 Å (O–Na, the film's atom first); contacts within 1.17 times their covalent radii and 0.7 Å of both atoms' shortest: O–Na 13.4 per nm² at 2.23–2.66 Å, Bi–S 1.6 per nm² at 2.72–2.93 Å, Sb–Na 2.4 per nm² at 2.74–3.04 Å, Bi–Na 0.8 per nm² at 3.05 Å, Ba–S 2.4 per nm² at 3.30–3.49 Å, Ba–Na 0.8 per nm² at 4.10 Å", "structure": {"cell_A": [[-2.29, 11.897, 0.0], [-9.158, -7.931, 0.0], [0.0, 0.0, 50.4]], "symbols": "Na S Na Na S Na Na S Na Na S Na Na S Na Na S Na Na S Na Na S Na Na S Na Na S Na Na S Na Na S Na Na S Na Na S Na Na S Na Na S Na Na S Na Na S Na Na S Na Na S Na Na S Na Na S Na Na S Na Na S Na Na S Na Na S Na Na S Na Na S Na Na S Na Na S Na Na S Na Na S Na Na S Na Na S Na Na S Na Bi Ba Ba O O O O O O Sb Sb O O O O O O Ba Ba Bi Bi Ba Ba O O O O O O Sb Sb O O O O O O Ba Ba Bi Bi Ba Ba O O O O O O Sb Sb O O O O O O Ba Ba Bi Bi Ba Ba O O O O O O Sb Sb O O O O O O Ba Ba Bi Bi Ba Ba O O O O O O Sb Sb O O O O O O Ba Ba Bi Bi Ba Ba O O O O O O Sb Sb O O O O O O Ba Ba Bi Bi Ba Ba O O O O O O Sb Sb O O O O O O Ba Ba Bi Bi Ba Ba O O O O O O Sb Sb O O O O O O Ba Ba Bi", "substrate_atoms": 105, "positions_from_the_learned_potential_A": [[-4.57, -2.64, 6.54], [-6.86, -1.32, 7.39], [-9.15, 0.01, 8.37], [-6.87, -1.33, 10.22], [-9.16, -0.0, 11.15], [-4.58, -2.64, 12.09], [-9.16, -0.0, 13.96], [-4.58, -2.64, 14.89], [-6.87, -1.32, 15.83], [-4.58, -2.64, 17.7], [-6.84, -1.28, 18.59], [-9.09, 0.04, 19.51], [-6.72, -1.21, 21.51], [-7.16, -3.89, 21.81], [-7.07, -3.61, 24.23], [-6.86, 1.32, 6.54], [-9.15, 2.65, 7.39], [-11.44, 3.97, 8.37], [-9.16, 2.64, 10.22], [0.0, 0.0, 11.15], [-6.87, 1.32, 12.09], [0.0, 0.0, 13.96], [-6.87, 1.32, 14.89], [-9.16, 2.64, 15.83], [-6.87, 1.32, 17.7], [-9.14, 2.68, 18.64], [-2.32, 11.86, 19.55], [-9.0, 2.86, 21.42], [-9.02, 0.1, 22.24], [-8.03, 2.03, 23.99], [-2.28, 1.32, 6.54], [-4.57, 2.65, 7.39], [-6.86, 3.97, 8.37], [-4.59, 2.64, 10.22], [-6.87, 3.97, 11.15], [-2.29, 1.32, 12.09], [-6.87, 3.97, 13.96], [-2.29, 1.32, 14.89], [-4.58, 2.64, 15.83], [-2.29, 1.32, 17.7], [-4.58, 2.65, 18.65], [-6.81, 4.02, 19.61], [-4.58, 2.59, 21.37], [-4.64, 0.13, 22.64], [-2.18, 0.62, 23.87], [-4.57, 5.29, 6.54], [-6.86, 6.61, 7.39], [-6.86, -3.96, 8.37], [-6.87, 6.61, 10.22], [-6.87, -3.97, 11.15], [-4.58, 5.29, 12.09], [-6.87, -3.97, 13.96], [-4.58, 5.29, 14.89], [-6.87, 6.61, 15.83], [-4.58, 5.29, 17.7], [-6.86, 6.58, 18.61], [-6.9, -3.96, 19.27], [-7.06, 6.69, 21.5], [-6.68, 4.09, 22.56], [-3.48, 6.03, 23.68], [-9.15, 5.29, 6.54], [-9.15, -5.29, 7.39], [-2.28, 3.97, 8.37], [-9.16, -5.29, 10.22], [-2.29, 3.97, 11.15], [-9.16, 5.29, 12.09], [-2.29, 3.97, 13.96], [-9.16, 5.29, 14.89], [-9.16, -5.29, 15.83], [-9.16, 5.29, 17.7], [-9.24, -5.31, 18.63], [-2.35, 3.98, 19.65], [-9.18, -5.64, 21.5], [-2.32, 11.55, 22.33], [-10.36, 4.91, 24.53], [-9.15, -2.64, 6.54], [-2.28, 6.61, 7.39], [-4.57, 7.94, 8.37], [-2.3, 6.61, 10.22], [-4.58, 7.93, 11.15], [-9.16, -2.64, 12.09], [-4.58, 7.93, 13.96], [-9.16, -2.64, 14.89], [-2.29, 6.61, 15.83], [-9.16, -2.64, 17.7], [-2.24, 6.61, 18.68], [-4.59, 7.83, 19.55], [-9.56, -2.5, 21.66], [-2.28, 3.63, 22.65], [-9.3, -1.02, 24.66], [-2.28, 9.25, 6.54], [-2.28, -1.32, 7.39], [-4.57, 0.01, 8.37], [-2.3, -1.33, 10.22], [-4.58, -0.0, 11.15], [-2.29, 9.25, 12.09], [-4.58, -0.0, 13.96], [-2.29, 9.25, 14.89], [-2.29, -1.32, 15.83], [-2.29, 9.25, 17.7], [-2.31, -1.35, 18.66], [-4.61, 0.02, 19.57], [-2.52, -1.23, 21.45], [-4.68, 8.03, 22.27], [-2.26, 8.88, 21.67], [-5.88, -0.29, 43.86], [-9.63, -1.03, 42.78], [-4.29, 3.05, 42.68], [-2.43, 5.04, 42.61], [-2.03, 1.86, 42.69], [-5.28, 5.62, 42.75], [-6.58, 1.35, 42.8], [-7.98, 4.17, 42.79], [-9.53, 1.65, 42.77], [-2.42, 0.3, 41.62], [-8.11, 2.31, 41.68], [-3.7, 1.37, 40.51], [-3.95, 4.69, 40.41], [-0.88, 0.83, 40.42], [-9.37, 3.37, 40.53], [-8.3, 0.72, 40.45], [-6.57, 2.95, 40.61], [-5.84, -0.35, 40.29], [-1.2, 3.63, 40.62], [-9.28, -1.01, 39.16], [-4.68, 2.96, 39.13], [-2.41, 0.3, 37.94], [-8.13, 2.29, 37.94], [-5.71, 4.58, 37.86], [-5.6, 1.25, 37.86], [-8.5, 4.99, 37.86], [-9.14, -5.34, 37.86], [-1.02, 5.22, 37.86], [-2.78, 3.01, 37.86], [-5.84, -0.36, 36.71], [-1.26, 3.61, 36.71], [-7.12, 0.66, 35.56], [-7.23, 3.98, 35.56], [-4.32, 0.23, 35.55], [-2.54, 4.62, 35.56], [-1.5, 1.99, 35.56], [-8.9, -3.73, 35.55], [-9.28, -1.02, 35.47], [-4.7, 2.95, 35.47], [-2.41, 0.3, 34.26], [-8.13, 2.29, 34.26], [-5.84, -0.36, 33.05], [-1.26, 3.61, 33.05], [-9.14, 3.91, 32.96], [-9.03, 0.59, 32.97], [-1.63, 6.32, 32.96], [-3.42, 1.93, 32.96], [-4.45, 4.56, 32.97], [-6.21, 2.35, 32.96], [-9.27, -1.02, 31.81], [-4.7, 2.95, 31.81], [-9.41, -5.95, 30.66], [-9.52, -2.63, 30.66], [-7.76, -0.43, 30.66], [-5.97, 3.96, 30.66], [-4.94, 1.33, 30.66], [-3.18, 3.54, 30.66], [-2.41, 0.3, 30.57], [-8.13, 2.28, 30.57], [-5.86, -0.37, 29.4], [-1.25, 3.58, 29.39], [-9.31, -1.02, 28.04], [-4.69, 2.97, 28.14], [-2.35, 5.13, 27.84], [-2.15, 1.85, 28.15], [-5.11, 5.74, 27.97], [-6.88, 1.27, 28.14], [-7.77, 3.91, 28.0], [-9.68, 1.78, 28.06], [-2.36, 0.32, 26.87], [-8.11, 2.25, 26.91], [-3.61, 1.48, 25.78], [-4.1, 4.69, 25.58], [-0.83, 0.91, 25.81], [-9.23, 3.33, 25.7], [-8.4, 0.62, 25.87], [-6.42, 2.67, 25.79], [-5.87, -0.3, 25.85], [-1.23, 3.61, 25.81], [-4.69, 2.92, 24.39], [-7.03, 5.66, 43.86], [-8.49, -6.98, 42.78], [-5.44, 8.99, 42.68], [-1.28, -0.91, 42.61], [-3.18, 7.81, 42.69], [-4.14, -0.33, 42.75], [-5.44, -4.6, 42.8], [-6.84, -1.78, 42.79], [-8.38, -4.3, 42.77], [-3.56, 6.25, 41.62], [-6.97, -3.64, 41.68], [-4.84, 7.32, 40.51], [-2.81, -1.26, 40.41], [-2.03, 6.78, 40.42], [-8.23, -2.58, 40.53], [-7.15, -5.23, 40.45], [-5.43, -3.0, 40.61], [-6.99, 5.59, 40.29], [-2.34, 9.58, 40.62], [-8.14, -6.96, 39.16], [-3.53, -2.99, 39.13], [-3.55, 6.25, 37.94], [-6.99, -3.66, 37.94], [-4.57, -1.37, 37.86], [-6.74, 7.2, 37.86], [-7.36, -0.95, 37.86], [-10.29, 0.61, 37.86], [-2.16, 11.16, 37.86], [-3.92, 8.96, 37.86], [-6.99, 5.59, 36.71], [-2.41, 9.56, 36.71], [-8.26, 6.61, 35.56], [-6.08, -1.97, 35.56], [-5.47, 6.18, 35.55], [-3.68, 10.57, 35.56], [-2.65, 7.94, 35.56], [-10.05, 2.22, 35.55], [-8.13, -6.97, 35.47], [-3.55, -3.0, 35.47], [-3.55, 6.25, 34.26], [-6.99, -3.66, 34.26], [-6.99, 5.59, 33.05], [-2.41, 9.56, 33.05], [-8.0, -2.03, 32.96], [-7.89, -5.36, 32.97], [-0.49, 0.37, 32.96], [-4.57, 7.88, 32.96], [-3.31, -1.39, 32.97], [-5.07, -3.6, 32.96], [-8.13, -6.97, 31.81], [-3.55, -3.0, 31.81], [-10.55, -0.0, 30.66], [-10.66, 3.32, 30.66], [-8.9, 5.52, 30.66], [-4.83, -1.98, 30.66], [-6.08, 7.28, 30.66], [-4.32, 9.49, 30.66], [-3.55, 6.25, 30.57], [-6.99, -3.66, 30.57], [-7.0, 5.6, 29.39], [-2.4, 9.56, 29.37], [-8.12, -7.0, 28.01], [-3.53, -3.02, 28.16], [-1.16, -0.82, 27.99], [-3.25, 7.87, 27.96], [-3.96, -0.32, 27.89], [-5.7, -4.67, 28.1], [-6.77, -2.07, 28.14], [-8.5, -4.32, 28.14], [-3.61, 6.3, 26.78], [-7.01, -3.68, 26.97], [-5.07, 7.44, 25.76], [-2.56, -1.33, 25.6], [-2.21, 6.85, 25.53], [-8.3, -2.63, 25.88], [-7.22, -5.28, 25.82], [-5.46, -2.99, 25.82], [-7.08, 5.46, 25.79], [-2.24, 9.62, 25.71], [-3.59, -2.9, 24.51]], "relaxed_positions_A": [[-4.57, -2.64, 6.54], [-6.86, -1.32, 7.39], [-9.15, 0.01, 8.37], [-6.87, -1.33, 10.22], [-9.16, 0.0, 11.15], [-4.58, -2.64, 12.09], [-9.16, 0.0, 13.96], [-4.58, -2.64, 14.89], [-6.87, -1.32, 15.83], [-4.58, -2.64, 17.7], [-6.84, -1.29, 18.59], [-9.07, 0.04, 19.53], [-6.69, -1.25, 21.54], [-7.17, -3.92, 21.84], [-7.07, -3.6, 24.26], [-6.86, 1.32, 6.54], [-9.15, 2.65, 7.39], [-11.44, 3.97, 8.37], [-9.16, 2.64, 10.22], [0.0, 0.0, 11.15], [-6.87, 1.32, 12.09], [0.0, 0.0, 13.96], [-6.87, 1.32, 14.89], [-9.16, 2.64, 15.83], [-6.87, 1.32, 17.7], [-9.13, 2.68, 18.65], [-2.32, 11.84, 19.56], [-8.99, 2.89, 21.44], [-8.98, 0.11, 22.26], [-8.03, 2.05, 24.01], [-2.28, 1.32, 6.54], [-4.57, 2.65, 7.39], [-6.86, 3.97, 8.37], [-4.59, 2.64, 10.22], [-6.87, 3.97, 11.15], [-2.29, 1.32, 12.09], [-6.87, 3.97, 13.96], [-2.29, 1.32, 14.89], [-4.58, 2.64, 15.83], [-2.29, 1.32, 17.7], [-4.58, 2.64, 18.65], [-6.8, 4.03, 19.62], [-4.59, 2.55, 21.39], [-4.63, 0.07, 22.7], [-2.17, 0.65, 23.88], [-4.57, 5.29, 6.54], [-6.86, 6.61, 7.39], [-6.86, -3.96, 8.37], [-6.87, 6.61, 10.22], [-6.87, -3.97, 11.15], [-4.58, 5.29, 12.09], [-6.87, -3.97, 13.96], [-4.58, 5.29, 14.89], [-6.87, 6.61, 15.83], [-4.58, 5.29, 17.7], [-6.86, 6.59, 18.6], [-6.9, -3.97, 19.29], [-7.05, 6.7, 21.53], [-6.67, 4.11, 22.59], [-3.49, 6.02, 23.7], [-9.15, 5.29, 6.54], [-9.15, -5.29, 7.39], [-2.28, 3.97, 8.37], [-9.16, -5.29, 10.22], [-2.29, 3.97, 11.15], [-9.16, 5.29, 12.09], [-2.29, 3.97, 13.96], [-9.16, 5.29, 14.89], [-9.16, -5.29, 15.83], [-9.16, 5.29, 17.7], [-9.24, -5.31, 18.63], [-2.35, 3.98, 19.66], [-9.18, -5.66, 21.52], [-2.32, 11.52, 22.36], [-10.37, 4.91, 24.55], [-9.15, -2.64, 6.54], [-2.28, 6.61, 7.39], [-4.57, 7.94, 8.37], [-2.3, 6.61, 10.22], [-4.58, 7.93, 11.15], [-9.16, -2.64, 12.09], [-4.58, 7.93, 13.96], [-9.16, -2.64, 14.89], [-2.29, 6.61, 15.83], [-9.16, -2.64, 17.7], [-2.23, 6.62, 18.7], [-4.59, 7.83, 19.56], [-9.57, -2.49, 21.67], [-2.26, 3.62, 22.69], [-9.31, -1.0, 24.68], [-2.28, 9.25, 6.54], [-2.28, -1.32, 7.39], [-4.57, 0.01, 8.37], [-2.3, -1.33, 10.22], [-4.58, 0.0, 11.15], [-2.29, 9.25, 12.09], [-4.58, 0.0, 13.96], [-2.29, 9.25, 14.89], [-2.29, -1.32, 15.83], [-2.29, 9.25, 17.7], [-2.31, -1.35, 18.66], [-4.6, 0.0, 19.56], [-2.52, -1.25, 21.46], [-4.67, 8.01, 22.31], [-2.24, 8.83, 21.68], [-5.89, -0.28, 43.87], [-9.64, -1.02, 42.79], [-4.3, 3.06, 42.69], [-2.43, 5.05, 42.62], [-2.04, 1.88, 42.7], [-5.29, 5.63, 42.76], [-6.59, 1.36, 42.81], [-7.99, 4.18, 42.8], [-9.54, 1.66, 42.78], [-2.42, 0.31, 41.63], [-8.12, 2.32, 41.69], [-3.71, 1.38, 40.53], [-3.96, 4.7, 40.42], [-0.89, 0.85, 40.43], [-9.38, 3.38, 40.54], [-8.3, 0.73, 40.47], [-6.58, 2.96, 40.63], [-5.85, -0.34, 40.3], [-1.21, 3.64, 40.63], [-9.29, -1.0, 39.17], [-4.69, 2.97, 39.14], [-2.41, 0.32, 37.96], [-8.14, 2.3, 37.96], [-5.72, 4.59, 37.87], [-5.6, 1.26, 37.87], [-8.51, 5.01, 37.87], [-9.15, -5.33, 37.87], [-1.02, 5.23, 37.87], [-2.78, 3.02, 37.87], [-5.85, -0.35, 36.72], [-1.27, 3.62, 36.72], [-7.12, 0.67, 35.57], [-7.23, 3.99, 35.57], [-4.33, 0.25, 35.56], [-2.54, 4.64, 35.57], [-1.51, 2.01, 35.57], [-8.91, -3.72, 35.56], [-9.28, -1.01, 35.48], [-4.7, 2.96, 35.48], [-2.41, 0.32, 34.27], [-8.14, 2.3, 34.27], [-5.85, -0.34, 33.06], [-1.27, 3.62, 33.06], [-9.15, 3.93, 32.97], [-9.04, 0.6, 32.98], [-1.64, 6.33, 32.97], [-3.43, 1.94, 32.97], [-4.46, 4.57, 32.98], [-6.22, 2.36, 32.97], [-9.28, -1.01, 31.82], [-4.7, 2.96, 31.82], [-9.41, -5.94, 30.67], [-9.52, -2.62, 30.67], [-7.77, -0.41, 30.67], [-5.98, 3.98, 30.67], [-4.95, 1.35, 30.67], [-3.19, 3.55, 30.67], [-2.41, 0.31, 30.59], [-8.14, 2.3, 30.59], [-5.87, -0.36, 29.41], [-1.26, 3.59, 29.4], [-9.32, -1.01, 28.05], [-4.69, 2.99, 28.14], [-2.38, 5.13, 27.86], [-2.13, 1.85, 28.18], [-5.12, 5.79, 27.99], [-6.9, 1.27, 28.18], [-7.75, 3.93, 28.0], [-9.69, 1.83, 28.09], [-2.37, 0.33, 26.9], [-8.11, 2.27, 26.93], [-3.6, 1.52, 25.82], [-4.15, 4.69, 25.62], [-0.84, 0.91, 25.84], [-9.22, 3.34, 25.72], [-8.42, 0.63, 25.91], [-6.42, 2.65, 25.81], [-5.89, -0.29, 25.85], [-1.24, 3.62, 25.83], [-4.7, 2.93, 24.42], [-7.03, 5.67, 43.87], [-8.5, -6.97, 42.79], [-5.45, 9.01, 42.69], [-1.29, -0.9, 42.62], [-3.18, 7.83, 42.7], [-4.14, -0.32, 42.76], [-5.45, -4.59, 42.81], [-6.84, -1.76, 42.8], [-8.39, -4.29, 42.78], [-3.57, 6.26, 41.63], [-6.97, -3.63, 41.69], [-4.85, 7.33, 40.53], [-2.81, -1.25, 40.42], [-2.03, 6.8, 40.43], [-8.23, -2.57, 40.54], [-7.16, -5.22, 40.47], [-5.44, -2.99, 40.63], [-7.0, 5.61, 40.3], [-2.35, 9.59, 40.63], [-8.14, -6.95, 39.17], [-3.54, -2.98, 39.14], [-3.56, 6.27, 37.96], [-6.99, -3.65, 37.96], [-4.57, -1.36, 37.87], [-6.75, 7.21, 37.87], [-7.36, -0.94, 37.87], [-10.3, 0.62, 37.87], [-2.17, 11.18, 37.87], [-3.93, 8.97, 37.87], [-6.99, 5.6, 36.72], [-2.41, 9.57, 36.72], [-8.27, 6.62, 35.57], [-6.09, -1.96, 35.57], [-5.48, 6.2, 35.56], [-3.69, 10.59, 35.57], [-2.66, 7.95, 35.57], [-10.05, 2.23, 35.56], [-8.14, -6.96, 35.48], [-3.56, -2.99, 35.48], [-3.56, 6.26, 34.27], [-6.99, -3.65, 34.27], [-6.99, 5.6, 33.06], [-2.41, 9.57, 33.06], [-8.01, -2.02, 32.97], [-7.89, -5.35, 32.98], [-0.49, 0.38, 32.97], [-4.57, 7.89, 32.97], [-3.31, -1.38, 32.98], [-5.07, -3.59, 32.97], [-8.14, -6.96, 31.82], [-3.56, -2.99, 31.82], [-10.56, 0.01, 30.67], [-10.67, 3.33, 30.67], [-8.91, 5.54, 30.67], [-4.83, -1.97, 30.67], [-6.09, 7.29, 30.67], [-4.33, 9.5, 30.67], [-3.56, 6.26, 30.59], [-6.99, -3.65, 30.59], [-7.01, 5.62, 29.4], [-2.41, 9.57, 29.37], [-8.12, -6.99, 28.01], [-3.54, -3.0, 28.16], [-1.18, -0.81, 28.02], [-3.22, 7.88, 27.98], [-3.97, -0.3, 27.9], [-5.73, -4.67, 28.15], [-6.77, -2.05, 28.16], [-8.53, -4.28, 28.16], [-3.62, 6.31, 26.8], [-7.02, -3.66, 27.0], [-5.04, 7.47, 25.77], [-2.57, -1.32, 25.63], [-2.22, 6.83, 25.56], [-8.29, -2.61, 25.9], [-7.25, -5.27, 25.86], [-5.45, -3.02, 25.86], [-7.08, 5.48, 25.78], [-2.27, 9.64, 25.7], [-3.6, -2.87, 24.51]], "largest_force_eV_per_A": 0.017}, "notes_on_the_results": {"warnings": ["Ba₂BiSbO₆'s bare levels, and so the dipole, are those of its partly filled plane, and may be far from a real surface's. So may the line-up, where the crystals hardly bond.", "The joined cell has rearranged, moving an atom of Na in Na₂S by 2.8 Å, and another search could end elsewhere.", "The crystals have begun to react or mix, and the values include that. These atoms have lost at least half of their shortest bonds to their own crystal, and are bonded to the other: 3 Na of Na₂S (from S to O).", "The comparison with measurements had no search of the whole zone, and took every spin–orbit shift from r²SCAN, so it doesn't test how the edges of Ba₂BiSbO₆ are found here."]}, "run_times": ["structure search with the learned potential PET-MAD and D3 (265 atoms): 752 s on 16 vCPUs (Intel Xeon).", "r²SCAN+rVV10 potentials and edges of a bulk crystal in our DFT code, 2 runs (3 to 10 atoms): 4 to 5 s each on 16 vCPUs (AMD EPYC).", "HSE06 band edges of a bulk crystal in our DFT code, 2 runs (3 to 10 atoms): 6 to 11 s each on 16 vCPUs (AMD EPYC, Intel Xeon).", "r²SCAN+rVV10 relaxation of a slab in our DFT code, 3 runs (105 to 265 atoms): 106 to 1,585 s each on 16 vCPUs (Intel Xeon).", "r²SCAN+rVV10 single point of a slab in our DFT code, 3 runs (105 to 265 atoms): 75 to 337 s each on 16 vCPUs (Intel Xeon).", "HSE06 band edges of Na₂S, at listed points and over the zone, in our DFT code (3 atoms): 6 s on 16 vCPUs (AMD EPYC).", "HSE06 band edges of Ba₂BiSbO₆, at listed points and over the zone, in our DFT code (10 atoms): 13 s on 16 vCPUs (AMD EPYC).", "HSE06 band edges of Ba₂BiSbO₆ over the zone, without and with spin–orbit coupling, each started from r²SCAN, in our DFT code (10 atoms): 150 s on 16 vCPUs (Intel Xeon)."]}